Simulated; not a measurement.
{"property": "energy of slip along a plane", "host": "InP", "host_structure": "wurtzite", "slip": "slip by 1/3[2 -1 -1 0] on (0 0 0 1), in the shuffle set", "series": ["The slip by 1/3[2 -1 -1 0] on (0 0 0 1), in the shuffle set in wurtzite crystals", "Slip in wurtzite InP"], "definition": "It's the generalised stacking-fault energy: the excess over the perfect crystal, for each unit of area, as the crystal above a plane slips on that below. Its highest value is the unstable fault energy, and isn't a dislocation's Peierls barrier. On the straight path the atoms and the cell relax only along the normal. Its second half mirrors its first. On the free path they also relax sideways, at right angles to the vector. No atom relaxes along the vector, and the plane keeps its smallest cell, so a lower route may exist. Where the plane has unlike gaps between its layers of atoms, the curve is for one of them, which the structure shows.", "method": "r²SCAN, with plane waves and PAW, in a leaning periodic cell of 12 atoms with no vacuum, and one slip plane in its 21 Å. The learned potential PET-MAD mapped 165 shifts, up to 1.5 Å to either side of the straight path. Its lowest route gave the free path's starts. The plane waves faded out smoothly about a cutoff of 360 eV, with Gaussian smearing of 0.05 eV, and energies are taken to zero width. It was relaxed on 7×7×1 (generalised) k-points, and its energy is on 11×11×1 (generalised). The DFT code's search for lower electronic states ran on each final structure, and included magnetic ones. HSE06, PBEsol and LDA repeated the highest points as single points on r²SCAN's structures, at 300, 300 and 300 eV. The structures were scaled by 0.995 for PBEsol and 0.986 for LDA, which brings the pure host to that functional's own volume. HSE06 took the coarser mesh, and its energies add r²SCAN's change from that to the finer one. There is no spin–orbit coupling, and no vibration or temperature. Neighbours are listed out to 3.12 Å, or to 1.22 times the nearest one's distance if that is more.", "known_errors": "The energy of slip hasn't been checked against measurements. Cells half as long again moved six curves' tops by 0.3% on average. A search on a wider grid, with about four times the points, found no lower unbroken path for any of 20 curves drawn at random.", "geometry_r2SCAN": {"vector_in_the_printed_cells_ang": [-2.084, 3.61, 0.0], "its_length_ang": 4.169, "gap_between_the_atomic_planes_ang": 2.564}, "straight_path": {"highest_energy_mJ_per_m2": {"r2SCAN": 1020, "HSE06": 1068, "PBEsol": 910, "LDA": 946}, "agreement": "The methods agree on the sign. They span 158, or 16% of their mean size.", "its_share_of_the_vector": 0.5, "steepest_slope_r2SCAN_GPa": 8.2, "curve_r2SCAN": {"share_of_the_vector": [0.062, 0.125, 0.188, 0.25, 0.312, 0.375, 0.438, 0.5], "energy_mJ_per_m2": [21.8, 87.7, 198, 354, 548, 759, 939, 1020], "restoring_stress_GPa": [1.68, 3.38, 5.12, 6.78, 7.99, 7.93, 5.37, 0.0], "expansion_along_the_normal_ang": [0.0, -0.02, -0.03, -0.05, -0.06, -0.05, -0.03, -0.02], "gap_on_the_mesh_eV": [1.7, 1.7, 1.68, 1.59, 1.4, 1.17, 0.94, 0.8], "shortest_distance_across_the_plane_ang": ["In–P 2.57", "In–P 2.58", "In–P 2.61", "In–P 2.65", "In–P 2.71", "In–P 2.81", "In–P 2.94", "In–P 3.11"]}, "at_the_highest_point_r2SCAN": {"on_the_coarser_mesh_mJ_per_m2": 1021, "nearest_inequivalent_atoms": [{"element": "In", "height_ang": -4.66, "neighbours_ang": "3 P at 2.556, 1 P at 2.578", "bader_charge_e": 0.96}, {"element": "P", "height_ang": -2.08, "neighbours_ang": "4 In at 2.579", "bader_charge_e": -0.92}, {"element": "In", "height_ang": -1.15, "neighbours_ang": "3 P at 2.580, 2 P at 3.110", "bader_charge_e": 1.02}, {"element": "P", "height_ang": 1.15, "neighbours_ang": "3 In at 2.607, 2 In at 3.110", "bader_charge_e": -1.04}, {"element": "In", "height_ang": 2.16, "neighbours_ang": "1 P at 2.567, 3 P at 2.607", "bader_charge_e": 0.94}, {"element": "P", "height_ang": 4.72, "neighbours_ang": "3 In at 2.554, 1 In at 2.567", "bader_charge_e": -0.97}], "cell_ang": [[4.169, 0.0, 0.0], [2.084, 3.61, 0.0], [-1.042, 1.805, 20.516]], "atoms_ang": ["P 4.169 2.407 1.302", "In 2.084 1.203 2.163", "P 2.084 1.203 4.740", "In 4.169 2.407 5.669", "P 3.127 4.212 7.978", "In 1.042 3.009 8.980", "P 1.042 3.009 11.547", "In 3.127 4.212 12.400", "P 3.127 4.212 14.967", "In 1.042 3.009 15.827", "P 1.042 3.009 18.394", "In 3.127 4.212 19.253"]}}, "free_path": {"highest_energy_mJ_per_m2": {"r2SCAN": 938, "HSE06": 987, "PBEsol": 831, "LDA": 861}, "agreement": "The methods agree on the sign. They span 156, or 17% of their mean size.", "its_share_of_the_vector": 0.5, "curve_r2SCAN": {"share_of_the_vector": [0.062, 0.125, 0.188, 0.25, 0.312, 0.375, 0.438, 0.5, 0.562, 0.625, 0.688, 0.75, 0.812, 0.875, 0.938], "energy_mJ_per_m2": [21.8, 87.4, 197, 347, 530, 721, 873, 938, 873, 721, 530, 347, 197, 87.4, 21.8], "restoring_stress_GPa": [1.67, 3.35, 5.02, 6.5, 7.39, 6.94, 4.37, 0.0, -4.37, -6.94, -7.39, -6.5, -5.02, -3.35, -1.67], "expansion_along_the_normal_ang": [0.0, -0.02, -0.03, -0.05, -0.07, -0.09, -0.1, -0.11, -0.1, -0.09, -0.07, -0.05, -0.03, -0.02, 0.0], "move_to_the_side_ang": [0.02, 0.04, 0.09, 0.16, 0.27, 0.39, 0.53, 0.59, 0.53, 0.39, 0.27, 0.16, 0.09, 0.04, 0.02], "gap_on_the_mesh_eV": [1.7, 1.7, 1.68, 1.59, 1.44, 1.22, 0.96, 0.82, 0.96, 1.22, 1.44, 1.59, 1.68, 1.7, 1.7], "shortest_distance_across_the_plane_ang": ["In–P 2.57", "In–P 2.58", "In–P 2.61", "In–P 2.64", "In–P 2.70", "In–P 2.79", "In–P 2.92", "In–P 3.08", "In–P 2.92", "In–P 2.79", "In–P 2.70", "In–P 2.64", "In–P 2.61", "In–P 2.58", "In–P 2.57"]}, "at_the_highest_point_r2SCAN": {"on_the_coarser_mesh_mJ_per_m2": 938, "nearest_inequivalent_atoms": [{"element": "In", "height_ang": -4.6, "neighbours_ang": "3 P at 2.557, 1 P at 2.574", "bader_charge_e": 0.97}, {"element": "P", "height_ang": -2.03, "neighbours_ang": "1 In at 2.529, 1 In at 2.574, 2 In at 2.595", "bader_charge_e": -0.92}, {"element": "In", "height_ang": -1.12, "neighbours_ang": "1 P at 2.529, 2 P at 2.595, 2 P at 3.080", "bader_charge_e": 1.03}, {"element": "P", "height_ang": 1.12, "neighbours_ang": "1 In at 2.561, 2 In at 2.641, 2 In at 3.080", "bader_charge_e": -1.03}, {"element": "In", "height_ang": 2.14, "neighbours_ang": "2 P at 2.562, 2 P at 2.641", "bader_charge_e": 0.92}, {"element": "P", "height_ang": 4.7, "neighbours_ang": "3 In at 2.553, 1 In at 2.563", "bader_charge_e": -0.97}], "cell_ang": [[4.169, 0.0, 0.0], [2.084, 3.61, 0.0], [-1.555, 1.509, 20.427]], "atoms_ang": ["P 4.368 2.522 1.358", "In 2.284 1.319 2.220", "P 2.107 1.216 4.785", "In 4.150 2.396 5.693", "P 2.830 4.041 7.938", "In 0.795 2.866 8.958", "P 0.709 2.816 11.519", "In 2.794 4.020 12.371", "P 2.801 4.024 14.936", "In 0.717 2.821 15.796", "P 0.718 2.822 18.361", "In 2.803 4.025 19.221"]}}, "perfect_crystal_r2SCAN": {"space_group": "P6_3mc (186)", "unstrained_cell_to_which_the_indices_refer": {"a_ang": 4.169, "b_ang": 4.169, "c_ang": 6.846, "alpha": 90.0, "beta": 90.0, "gamma": 120.0}, "bulk_modulus_at_fixed_shape_and_sites_GPa": 68, "unstrained_gap_eV": 1.1, "atoms": [{"element": "P", "neighbours_ang": "3 In at 2.556, 1 In at 2.564", "bader_charge_e": -0.98}, {"element": "In", "neighbours_ang": "3 P at 2.556, 1 P at 2.564", "bader_charge_e": 0.98}]}, "run_times": ["r²SCAN relaxation of the perfect crystal, in the DFT code (4 atoms): 10 s on 8 vCPUs (AMD EPYC).", "a search of paths of slip on the learned potential PET-MAD (8 atoms): 22 s on 16 vCPUs (Intel Xeon).", "r²SCAN single points of the perfect crystal, in the DFT code (12 atoms): 10 s on 8 vCPUs (AMD EPYC).", "r²SCAN relaxations and single points along a slip, in the DFT code, 3 runs (12 atoms): 25 to 241 s each on 16 vCPUs (AMD EPYC).", "HSE06 single points on r²SCAN's structures, in the DFT code (12 atoms): 65 s on 16 vCPUs (AMD EPYC).", "PBEsol search for the perfect crystal's volume, in the DFT code (4 atoms): 5 s on 8 vCPUs (AMD EPYC).", "PBEsol single points on r²SCAN's structures, in the DFT code (12 atoms): 58 s on 16 vCPUs (Intel Xeon).", "LDA search for the perfect crystal's volume, in the DFT code (4 atoms): 5 s on 8 vCPUs (AMD EPYC).", "LDA single points on r²SCAN's structures, in the DFT code (12 atoms): 59 s on 16 vCPUs (Intel Xeon)."]}